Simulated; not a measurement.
{"formula": "PtIn7GeO8", "space_group": "F-43m", "property": "phonon spectrum", "method": {"name": "harmonic phonons by finite displacements in r²SCAN", "program": "Our DFT code for the forces and phonopy 4.13 for the interpolation, with our own scripts for the force constants and sums", "known_error": "In our tests of r²SCAN, 11 of 136 crystals with a measured structure had an imaginary mode, and in 7 crystals whose lowest mode was at 20i to 73i cm⁻¹, VASP's lay within 9 cm⁻¹ of it."}, "notes": ["The force constants are from frozen waves at 3 distinct wavevectors, on a superlattice that is at least 14 Å across.", "The electrons are smeared by 0.15 eV, which weakens any anomaly that comes from the Fermi surface.", "The zone's boundary is listed only where a wave doubles the cell.", "In a metal an imaginary mode can depend on the functional: in our test on a compound without moments, one of about 70i cm⁻¹ in r²SCAN was a real 75 in PBEsol.", "The k-points can move a metal's low modes far: in our tests a denser mesh raised one by half in one metal, and made a large imaginary one real in another.", "The dispersion's lines are in the reciprocal axes of the conventional cell, and run from Γ up to the wave that doubles the primitive cell. A point with * is interpolated, which is least sure for the lowest branches, and can make a real mode imaginary. A mode with * that lies below the lowest calculated one may be the interpolation's own error.", "A negative frequency is an imaginary one.", "The values leave out spin–orbit coupling."], "caution": "Some of these results are doubtful; see the notes after them.", "values": {"has_imaginary_modes": true, "most_imaginary_frequency_cm-1": -328, "most_imaginary_at": "X", "highest_frequency_cm-1": 726, "optical_frequencies_at_gamma_cm-1": [61, 61, 61, 80, 80, 80, 95, 95, 95, 122, 122, 122, 162, 162, 178, 178, 178, 188, 188, 188, 226, 226, 226, 229, 229, 229, 241, 308, 308, 308, 330, 332, 332, 372, 372, 372, 433, 433, 433, 438, 438, 438, 475, 475, 688, 688, 688, 726], "frequencies_at_zone_boundary_cm-1": {"X": [-328, 56, 56, 62, 74, 74, 81, 81, 95, 102, 104, 104, 110, 119, 119, 137, 161, 162, 164, 164, 166, 174, 174, 181, 221, 224, 224, 228, 242, 242, 242, 316, 316, 322, 343, 353, 355, 359, 359, 431, 431, 442, 442, 443, 453, 464, 506, 688, 688, 698, 726], "L": [-301, 61, 61, 64, 67, 67, 83, 83, 92, 94, 94, 106, 110, 110, 119, 129, 154, 154, 154, 176, 176, 192, 202, 202, 208, 208, 216, 229, 242, 244, 244, 310, 310, 341, 342, 342, 355, 355, 388, 437, 438, 438, 446, 446, 456, 456, 490, 689, 689, 695, 726]}, "dispersion_cm-1": {"(ζ, 0, 0)": {"ζ = 0": [0, 0, 0, 61, 61, 61, 80, 80, 80, 95, 95, 95, 122, 122, 122, 161, 161, 178, 178, 178, 188, 188, 188, 226, 226, 226, 229, 229, 229, 241, 308, 308, 308, 330, 332, 332, 372, 372, 372, 433, 433, 433, 438, 438, 438, 475, 475, 688, 688, 688, 726], "ζ = 1/2*": [-183, 37, 37, 61, 68, 68, 80, 80, 88, 94, 99, 99, 100, 112, 118, 118, 161, 162, 172, 172, 180, 180, 187, 200, 209, 225, 225, 236, 236, 236, 239, 309, 309, 327, 339, 355, 366, 366, 376, 434, 434, 440, 440, 446, 454, 465, 479, 688, 688, 693, 726], "ζ = 1": [-328, 56, 56, 62, 74, 74, 81, 81, 95, 102, 104, 104, 110, 119, 119, 137, 161, 162, 164, 164, 166, 174, 174, 181, 221, 224, 224, 228, 242, 242, 242, 316, 316, 322, 343, 353, 355, 359, 359, 431, 431, 442, 442, 443, 453, 464, 506, 688, 688, 698, 726]}, "(ζ, ζ, 0)": {"ζ = 0": [0, 0, 0, 61, 61, 61, 80, 80, 80, 95, 95, 95, 122, 122, 122, 161, 161, 178, 178, 178, 188, 188, 188, 226, 226, 226, 229, 229, 229, 241, 308, 308, 308, 330, 332, 332, 372, 372, 372, 433, 433, 433, 438, 438, 438, 475, 475, 688, 688, 688, 726], "ζ = 1/2*": [-290, 56, 60, 65, 68, 71, 84, 84, 90, 91, 100, 104, 105, 111, 116, 127, 155, 155, 168, 174, 176, 181, 190, 202, 208, 212, 225, 234, 238, 240, 244, 309, 317, 330, 342, 344, 353, 363, 383, 434, 437, 441, 443, 446, 458, 462, 485, 689, 690, 694, 726], "ζ = 3/4*": [-336, 59, 64, 72, 76, 77, 78, 79, 88, 99, 101, 102, 112, 114, 123, 140, 152, 152, 163, 168, 174, 180, 183, 184, 213, 219, 227, 231, 238, 244, 245, 312, 322, 332, 336, 340, 356, 357, 374, 432, 436, 439, 444, 445, 456, 461, 500, 689, 690, 696, 726], "ζ = 1": [-328, 56, 56, 62, 74, 74, 81, 81, 95, 102, 104, 104, 110, 119, 119, 137, 161, 162, 164, 164, 166, 174, 174, 181, 221, 224, 224, 228, 242, 242, 242, 316, 316, 322, 343, 353, 355, 359, 359, 431, 431, 442, 442, 443, 453, 464, 506, 688, 688, 698, 726]}, "(ζ, ζ, ζ)": {"ζ = 0": [0, 0, 0, 61, 61, 61, 80, 80, 80, 95, 95, 95, 122, 122, 122, 161, 161, 178, 178, 178, 188, 188, 188, 226, 226, 226, 229, 229, 229, 241, 308, 308, 308, 330, 332, 332, 372, 372, 372, 433, 433, 433, 438, 438, 438, 475, 475, 688, 688, 688, 726], "ζ = 1/4*": [-147, 40, 40, 62, 65, 65, 76, 80, 80, 94, 99, 101, 101, 111, 111, 132, 158, 158, 168, 181, 181, 188, 188, 206, 220, 220, 221, 229, 237, 237, 242, 308, 308, 335, 335, 352, 365, 365, 385, 436, 436, 437, 440, 440, 463, 467, 467, 689, 689, 692, 726], "ζ = 1/2": [-301, 61, 61, 64, 67, 67, 83, 83, 92, 94, 94, 106, 110, 110, 119, 129, 154, 154, 154, 176, 176, 192, 202, 202, 208, 208, 216, 229, 242, 244, 244, 310, 310, 341, 342, 342, 355, 355, 388, 437, 438, 438, 446, 446, 456, 456, 490, 689, 689, 695, 726]}}, "density_of_states": {"bin_width_cm-1": 40, "percent_of_modes": [1, 11, 16, 6, 12, 11, 4, 4, 8, 4, 6, 8, 2, 0, 0, 0, 0, 6, 2], "percent_imaginary": 1.9}, "mean_frequency_cm-1": null, "zero_point_energy_meV_per_atom": null, "vibrational_entropy_J_per_K_mol_atoms": null, "isochoric_heat_capacity_J_per_K_mol_atoms": null}, "structure": {"cell": {"a": 10.215}, "sites": [["Pt", "4a", 0, 0, 0], ["In", "4c", 0.25, 0.25, 0.25], ["In", "24f", 0.2543, 0, 0], ["Ge", "4d", 0.75, 0.75, 0.75], ["O", "16e", 0.3772, 0.3772, 0.3772], ["O", "16e", 0.65, 0.65, 0.65]], "relaxed_in": "r²SCAN", "starting_structure": "a guess, made by putting other elements into another crystal's structure, and relaxing or resizing it with learned potentials"}, "ground_state": {"method": "r²SCAN", "program": "our DFT code", "energy_above_hull_meV_per_atom": 27, "magnetic_order": "none"}, "notes_on_the_results": {"notes": ["The imaginary modes weren't calculated again with more k-points, although too few can make one where the bands are steep.", "There are imaginary modes at 2 of the 3 wavevectors that were calculated. The lowest calculated mode is 328i cm⁻¹ at X. It has 97% of its kinetic energy on O. O moves furthest. So the crystal, as calculated, would distort at 0 K.", "The sums over the modes don't count as values, since they need every mode to be real. With every imaginary mode, which is 1.9% of all, taken as a real one of the same size, the sums over the zone give a mean frequency of 270 cm⁻¹, a zero-point energy of 50.1 meV per atom, and at 298 K an entropy of 26.5 and a heat capacity of 21.0 J/(K·mol of atoms). The lowest gap in the spectrum runs from 388 to 431 cm⁻¹.", "It's calculated as a metal, without LO–TO splitting, so if the real crystal has a gap, the top of each band of modes may be too low.", "The remaining notes are on the crystal's structure and ground state.", "The ground state's Fermi level lies about 1.4 eV above a gap of about 0.7 eV, with 1 electron between them for every 17 atoms."]}, "run_times": {"this_property": ["Our DFT code, r²SCAN single point (17 atoms, 6×6×6 k-mesh): 25 s on 4 vCPUs (AMD EPYC).", "Our DFT code, r²SCAN single point, 29 runs: from 25 s (17 atoms, 6×6×6 k-mesh) to 66 s (34 atoms, 108 k-points) on 16 vCPUs, summing to 24 min.", "phonopy, phonon spectrum and thermal properties from given force constants (17 atoms): 2 s on 4 vCPUs (AMD EPYC).", "phonopy, phonon density of states from given force constants (17 atoms): 2 s on 4 vCPUs (AMD EPYC).", "phonopy, phonon dispersion from given force constants (17 atoms): 2 s on 4 vCPUs (AMD EPYC).", "Together these used 6.4 vCPU-hours."]}}